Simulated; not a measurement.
{"reaction": "MoOCl4 + Si(OH)(OSiH3)3 → Mo(OSi(OSiH3)3)(OH)Cl4", "site": "Si(OH)(OSiH3)3 stands for a lone silanol. The surface is silica.", "what": "Addition across Mo=O. It breaks H–O, and makes Mo–O and H–O.", "about": "In area-selective deposition, unwanted growth often starts at a few sites or flaws of the surface that should stay bare. This is one first reaction at such a site, of a precursor, a fragment of one, an inhibitor, a co-reactant or a by-product. The second reactant is a small molecule that stands for one site of a surface, and its other groups only cap the bonds that would go on into the solid. It's free in the gas, so it lacks the solid's stiffness, crowding and neighbouring sites, and a cap that bends round and binds can set a value or a trend. Each molecule is taken as a monomer, though some dimerise, as many of Al's do. The entropies and rates are those of two free molecules, so they don't give a chance of sticking to a surface. The reaction was listed by rule, so the same pair may react faster in another way, and its molecules may never have been made. A complex may be held by a cap, and needn't be the lowest. Formulas show which atoms were joined at the start, and no multiple bonds.", "method": {"program": "PySCF 2.15.1, in Gaussian basis sets with density fitting. Elements beyond Kr have scalar-relativistic core potentials, and lighter ones no relativity.", "search": "The learned potential OrbMol-v2 searched each molecule's shapes, conformers and spins. It sought the path from random guesses with the bonds half made, and by drawing the free molecules together, and followed each saddle down on both sides. Isomers of one complex are taken to interconvert freely.", "structures": "The lowest few forms of each molecule and the lowest path's saddles were relaxed in ωB97X-D3(BJ), in def2-TZVP with def2-SVP on C and H. So were that path's intermediates, and the reactants' complex and the deepest one where the potential binds them by over 34 kJ/mol, in one whole spin. That functional also gave the harmonic vibrations (by finite differences), the dipoles, the Mayer bond orders and the Hirshfeld charges, whose free atoms are spherical, spin-restricted Hartree–Fock ones. A structure that is marked as repeated is ωB97X-V's instead, as are its vibrations.", "energies": "Single points on those structures in def2-TZVPD, with no counterpoise correction. ωB97M-V is the main method, and each molecule has the spin that is lowest in it. Open shells are unrestricted, and so is a singlet saddle, pair's complex or molecule with a partly filled d shell, where ωB97X-D3(BJ) finds that lower. Those states were tested for stability only in that functional, from which the others start. The d⁰ molecules of Cr, Ru and Os were tested too, unless a doubt says otherwise, but are taken as open shells only where all four functionals prefer that by 8 kJ/mol or more, since exact exchange favours it. Other singlet molecules are restricted and untested. r²SCAN has no exact exchange, and usually puts barriers too low. Spin–orbit coupling is left out, but for the levels of free O, OH and halogen atoms, which are from separate first-order PBE0 runs in our DFT code.", "thermal_terms": "Ideal gases at 1 bar, of rigid rotors with unscaled harmonic vibrations, each in one conformer. The entropy of modes under about 100 cm⁻¹ is damped by Grimme's formula. All the methods share these terms.", "rates": "Transition-state theory from the free reactants over each saddle, with Eckart's tunnelling. That is in series with their meeting, as hard spheres 5 Å across, and with the products' parting, by detailed balance with such a meeting (or for a single product, with its falling apart at kT/h). They're forward rates, in the limit of high pressure, with any complex in a steady state. An error of 10 kJ/mol changes one eightfold at 300 °C. The shared entropies' error can be tenfold too, and isn't in the spread."}, "known_errors": ["Against measurements on small molecules, ωB97M-V missed three of our five marks. Its reaction enthalpies are off by 7 kJ/mol on average (8%) in 27 cases with no transition metal, which passed, and by 20 (24%) in 14 with one, which missed. Its 16 rates of abstraction are off threefold on average, which passed. Its 12 other rates are off twentyfold, and their changes between like cases by 106%, which missed. The worst are its only two of transition metals: Ti(NMe2)4 with NH3 is ten million times too slow, for no known reason, and Fe(CO)4 with H2, which changes spin, 20,000 times too fast. Its 20 activation energies are off by 7 kJ/mol (42%), which missed. In that order CCSD(T), which lacks that Ti case, is off by 6%, 16%, elevenfold, eightfold and 21%. Four more cases have no calculated rate. Nearly all the rates are of silanes and germanes, and none is of Mo, W, Ru, Rh or Ir, nor of an exchange between centres, a silylation, an addition to an oxo or a transfer of O.", "In 47 random cases with a rate, most of them small, a separate search from other random starts gave one over ten times higher in 1 (2%), by 300,000 times, and over ten times lower in 2.", "DFT refines only the potential's lowest saddle for a stage, unless that fails. ", "No site's model was checked against a measurement on a surface. So a small difference between two sites may be chance."], "molecules": {"MoOCl4": {"spin": "singlet", "charges_e": ["Mo +0.82"], "dipole_D": 0.01, "symmetry_number": 4}, "Si(OH)(OSiH3)3": {"spin": "singlet", "reacting_bonds": ["H–O 0.96 Å, order 0.93"], "dipole_D": 0.85, "symmetry_number": 1}, "Mo(OSi(OSiH3)3)(OH)Cl4": {"spin": "singlet", "reacting_bonds": ["Mo–O 1.79 Å, order 1.16", "H–O 0.97 Å, order 0.92"], "charges_e": ["Mo +0.86"], "dipole_D": 1.28, "symmetry_number": 1}}, "the_parted_bond_in_the_product": "H–O 4.11 Å, order 0.00", "reaction_enthalpy_at_298_K_kJ_mol": {"ωB97M-V": 27.7, "PW6B95-D3(BJ)": 7.3, "PBE0-D3(BJ)": 13.0, "r²SCAN-D4": 2.8, "range": "24.9 kJ/mol, 196% of their mean size", "signs": "agree"}, "of_which_zero_point_kJ_mol": 5.8, "reaction_entropy_at_298_K_J_mol_K": -210.3, "ωB97M-V_reaction_free_energy_at_1_bar_kJ_mol": {"100 °C": 106.5, "200 °C": 127.9, "300 °C": 149.0, "400 °C": 169.9}, "paths": [{"whole_spin": "singlet", "tries": 200, "path": "The lowest found. A lower one may exist.", "stages": [{"repeated": "So it was repeated in ωB97X-V, which gave any structure and vibrations here.", "saddle_between": "the reactants' complex and the product, by descents on the potential, whose saddle is like this one", "imaginary_mode_cm-1": "1165i", "enthalpy_over_the_free_reactants_at_298_K_kJ_mol": {"ωB97M-V": 95.6, "PW6B95-D3(BJ)": 78.0, "PBE0-D3(BJ)": 78.0, "r²SCAN-D4": 65.1, "range": "30.5 kJ/mol, 39% of their mean size", "signs": "agree"}, "of_which_zero_point_kJ_mol": -6.1, "entropy_at_298_K_J_mol_K": -204.0, "parting": ["H–O 1.35 Å, order 0.27"], "forming": ["Mo–O 2.07 Å, order 0.60", "H–O 1.12 Å, order 0.61"], "charge_on_the_first_reactants_atoms_e": 0.11, "structure_Å": "Mo 0.00 0.00 0.00; Cl 0.50 2.15 0.58; Cl 2.08 -0.53 0.83; Cl -0.07 -2.18 -0.68; Cl 0.22 0.60 -2.15; O -1.74 0.15 0.23; O -0.52 -0.47 1.94; H -1.66 -0.15 1.30; Si 0.06 -0.74 3.47; O 1.05 0.46 3.91; Si 2.60 0.98 4.04; H 3.54 -0.16 3.87; H 2.77 1.56 5.40; H 2.87 2.01 3.02; O 0.83 -2.15 3.52; Si 0.93 -3.67 2.90; H 1.19 -4.61 4.02; H 2.05 -3.74 1.93; H -0.34 -4.03 2.22; O -1.23 -0.75 4.44; Si -1.81 0.01 5.78; H -0.76 0.06 6.83; H -2.23 1.39 5.44; H -2.98 -0.76 6.27"}], "lowest_complexes_found": [{"what": "the reactants' complex", "enthalpy_over_the_free_reactants_at_298_K_kJ_mol": {"ωB97M-V": -71.0, "PW6B95-D3(BJ)": -74.2, "PBE0-D3(BJ)": -66.3, "r²SCAN-D4": -62.5, "range": "11.7 kJ/mol, 17% of their mean size", "signs": "agree"}, "entropy_at_298_K_J_mol_K": -202.2, "parting": ["H–O 0.97 Å, order 0.89"], "forming": ["Mo–O 2.40 Å, order 0.21", "H–O 4.43 Å, order 0.00"], "charge_on_the_first_reactants_atoms_e": 0.0}]}], "rates": {"°C": [100, 200, 300, 400], "log10_rate_constant_cm3_per_molecule_and_s": {"ωB97M-V": [-30.1, -27.4, -25.5, -24.2], "PW6B95-D3(BJ)": [-27.7, -25.4, -23.9, -22.9], "PBE0-D3(BJ)": [-27.7, -25.4, -23.9, -22.9], "r²SCAN-D4": [-25.9, -24.0, -22.8, -21.9], "range": [4.2, 3.4, 2.7, 2.3]}, "ωB97M-V_log10_chance_per_collision": [-20.5, -17.8, -16.0, -14.7], "ωB97M-V_limited_at_300_°C_by": "a saddle", "ωB97M-V_tunnelling_factor_at_the_highest_saddle": [2.7, 1.8, 1.5, 1.3]}, "run_times": ["search over shapes, conformers and spins, with the learned potential OrbMol-v2, 3 runs (6 to 24 atoms): 31 to 243 s each on 4 vCPUs (AMD EPYC).", "ωB97X-D3(BJ) relaxations and vibrations, and single points in four functionals, in PySCF (6 atoms): 326 s on 8 vCPUs (AMD EPYC).", "ωB97X-D3(BJ) relaxations and vibrations, and single points in four functionals, in PySCF (18 atoms): 841 s on 16 vCPUs (AMD EPYC).", "ωB97X-D3(BJ) relaxations and vibrations, and single points in four functionals, in PySCF (24 atoms): 11,745 s on 32 vCPUs (AMD EPYC).", "search for a reaction's path, with the learned potential OrbMol-v2, 2 runs (24 atoms): 722 to 794 s each on 16 vCPUs (AMD EPYC).", "ωB97X-D3(BJ) saddle search and vibrations, and single points in four functionals, in PySCF (24 atoms): 7,405 s on 32 vCPUs (Intel Xeon).", "ωB97X-V saddle search and vibrations, and single points in four functionals, in PySCF (24 atoms): 7,681 s on 32 vCPUs (Intel Xeon).", "ωB97X-D3(BJ) relaxation of a complex, its vibrations, and single points in four functionals, in PySCF (24 atoms): 5,901 s on 32 vCPUs (AMD EPYC)."]}